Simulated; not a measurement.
{"material": "Cmc2₁ Si₂N₂O(110) on I4₁/amd TiO₂(101)", "family": "junctions of semiconductors and insulators", "design": {"substrate": "TiO2 I4_1/amd", "film": "Si2N2O", "fit": 1}, "method": "One abrupt interface between two stoichiometric slabs in vacuum, at 0 K, with the film strained to the substrate. Indices are on the axes of each space group's standard setting. Each crystal was relaxed beforehand in r²SCAN+rVV10 in VASP. The learned potential PET-MAD ranked its faces and endings, and with D3 chose the arrangement, and but for magnetic metals and some other magnets set the film's thinning and inner displacements and each slab's far face, which DFT holds as they are. r²SCAN+rVV10 in our DFT code (PAW, 480 eV, dipole correction) relaxed up to 6 Å on each side of the interface, and the same atoms of each slab alone, for up to three pairs of endings. The values are those of the pair with the highest work of separation less the cost of its two cuts, which is the potential's less what the bare slabs gain in DFT. Band edges are those of the unstrained bulk crystals in HSE06, plus any spin–orbit shift from r²SCAN in VASP, lined up by the atoms' potentials in each slab's middle, and followed to the interface along any field there.", "check_against_measurements": {"summary": "The valence offsets were compared with published measurements on 103 pairs, whatever face was measured, and the conduction offsets on 40, many of them derived from measured gaps. They were 0.91 and 0.93 eV off (root mean square). Half of the valence offsets were within 0.38 eV, but 19 missed by over 1 eV, and the worst by 3.9 eV. Sorted afterwards, those with a face that is said to be made neutral by a partly filled plane, or with a warning of a field, did no better than predicting no change, and those with a gap of over 6 eV were about 1.2 eV off. The work and the dipole are unchecked. About a fifth of the library was added after this comparison: most of its magnets, ordered alloys and semimetals, every crystal of over 24 atoms, and those with Pr, Nd or a noble gas.", "properties": {"valence offset": {"bar": "missed, with a mean error in a change of 0.92 eV, against a bar of 0.35 and 1.76 for predicting no change", "least_change_taken_as_resolved": "0.95 eV"}, "conduction offset": {"bar": "missed, with a mean error in a change of 0.70 eV, against a bar of 0.35 and 1.42 for predicting no change", "least_change_taken_as_resolved": "0.95 eV"}}}, "known_limit": "Our DFT code often warns that a k-mesh, which is shifted off Γ, lacks the crystal's symmetry. For 107 bulk crystals with that warning, the HSE06 gaps were within 0.1 eV of VASP's. Its effect on the slabs is untested.", "warnings": ["Nothing tests how far the two crystals would react in time, or whether this interface could be grown. Other faces, endings or oxygen contents can give very different values."], "substrate": {"formula": "TiO2", "space_group": "I4_1/amd", "lattice_lengths_A": [3.785, 3.785, 9.516], "face": "(101)", "cells_in_the_ending": 1, "outer_planes_before_relaxing": "O, TiO at 0.8 Å, TiO at 1.5 Å, O at 2.3 Å", "on_the_relaxed_bare_face": "each element's outermost atom lies at a depth of 0.0 Å for O and 0.8 Å for Ti", "hse06_gap_eV": 3.59, "r2scan_rvv10_gap_without_spin_orbit_coupling_eV": 2.48, "spin_orbit_coupling_included": false, "bare_ionisation_energy_eV": 8.53, "bare_electron_affinity_eV": 4.94}, "film": {"formula": "Si2N2O", "space_group": "Cmc2_1", "lattice_lengths_A": [8.874, 5.489, 4.849], "face": "(110)", "cells_in_the_ending": 1, "outer_planes_before_relaxing": "SiN, O at 0.6 Å, N at 1.2 Å, Si₂ at 1.6 Å", "on_the_relaxed_bare_face": "each element's outermost atom lies at a depth of 0.0 Å for N, 0.4 Å for Si and 0.6 Å for O", "note": "The lattice lengths are the unstrained crystal's, and the bare levels the strained film's.", "hse06_gap_eV": 6.65, "r2scan_rvv10_gap_without_spin_orbit_coupling_eV": 5.54, "spin_orbit_coupling_included": false, "bare_ionisation_energy_eV": 7.93, "bare_electron_affinity_eV": 1.28}, "fit": "3 cells of Si₂N₂O(110) on 4 of TiO₂(101), with [1-10] along [1-1-1], in 77.5 Å² and 264 atoms; the film is strained by +4.7% and −2.4% in the plane and −1.5% along its normal", "values": {"valence_offset_eV": 1.59, "conduction_offset_eV": 4.65, "work_of_separation_J_per_m2": 1.53, "shortest_distance_across_A": 1.68, "interface_dipole_eV": 0.98, "alignment": "staggered (type II), with the lower conduction edge in TiO₂ and the higher valence edge in Si₂N₂O"}, "standard_errors": {}, "definitions": {"valence_offset_eV": "The film's valence edge less the substrate's.", "conduction_offset_eV": "The film's conduction edge less the substrate's.", "work_of_separation_J_per_m2": "The energy to part the interface into two relaxed slabs, with the film still strained.", "shortest_distance_across_A": "The shortest distance between an atom of the substrate and one of the film.", "interface_dipole_eV": "How far joining raises the film's levels against the substrate's, from where a common vacuum level puts them."}, "search": ["the learned potential PET-MAD, with D3's dispersion, relaxed 32 placings, and has a work of separation of 1.63 J/m² for this one", "TiO₂ ends, before relaxing and in one cell of its face, in O, TiO at 0.8 Å, TiO at 1.5 Å, O at 2.3 Å", "Si₂N₂O ends, before relaxing and in one cell of its face, in SiN, O at 0.6 Å, N at 1.2 Å, Si₂ at 1.6 Å"], "other_endings": [], "bonding": "shortest distance across 1.68 Å (Si–O, the film's atom first); contacts within 1.17 times their covalent radii and 0.7 Å of both atoms' shortest: Si–O 3.9 per nm² at 1.68–1.71 Å, N–Ti 2.6 per nm² at 1.95–2.02 Å", "structure": {"cell_A": [[1.893, 5.121, 0.0], [-13.249, 5.121, 0.0], [0.0, 0.0, 51.2]], "symbols": "O Ti O O Ti O O Ti O O Ti O O Ti O O Ti O O Ti O O Ti O O Ti O O Ti O O Ti O O Ti O O Ti O O Ti O O Ti O O Ti O O Ti O O Ti O O Ti O O Ti O O Ti O O Ti O O Ti O O Ti O O Ti O O Ti O O Ti O O Ti O O Ti O O Ti O O Ti O O Ti O O Ti O O Ti O O Ti O O Ti O O Ti O O Ti O O Ti O O Ti O O Ti O O Ti O O Ti O O Ti O O Ti O O Ti O O Ti O O Ti O N Si O N Si Si N O Si N N Si O N Si Si N O Si N N Si O N Si Si N O Si N N Si O N Si Si N O Si N N Si O N Si Si N O Si N N Si O N Si Si N O Si N N Si O N Si Si N O Si N N Si O N Si Si N O Si N N Si O N Si Si N O Si N N Si O N Si Si N O Si N N Si O N Si Si N O Si N N Si O N Si Si N O Si N", "substrate_atoms": 144, "positions_from_the_learned_potential_A": [[-9.47, 6.07, 6.54], [-9.47, 7.68, 7.4], [-7.57, 8.18, 7.18], [-11.36, 4.52, 7.95], [-9.47, 4.89, 7.97], [-9.47, 6.75, 8.91], [-9.46, 4.5, 10.0], [-9.46, 6.26, 10.8], [-7.57, 6.66, 10.93], [-9.46, 8.14, 11.48], [-7.57, 8.51, 11.63], [-9.46, 5.23, 12.36], [-7.57, 8.17, 13.53], [-9.46, 4.9, 14.27], [-7.57, 5.26, 14.41], [-9.46, 6.74, 15.0], [-7.57, 7.11, 15.15], [-9.46, 3.83, 15.88], [-7.57, 6.77, 17.05], [-7.57, 8.62, 17.78], [-9.46, 8.99, 17.93], [-9.46, 5.34, 18.52], [-7.57, 5.71, 18.66], [-7.57, 7.55, 19.4], [-7.57, 5.38, 20.57], [-7.57, 7.22, 21.3], [-9.45, 7.56, 21.47], [-9.47, 3.95, 21.99], [-9.46, 9.43, 22.11], [-7.52, 6.12, 22.98], [-9.36, 9.13, 24.12], [-7.52, 5.78, 24.93], [-9.4, 6.4, 24.85], [-7.52, 7.59, 25.86], [-9.33, 8.18, 25.61], [-11.22, 5.02, 26.36], [-5.68, 6.07, 6.54], [-5.68, 7.68, 7.4], [-5.68, 3.06, 7.18], [-7.57, 4.52, 7.95], [-5.69, 4.89, 7.97], [-5.68, 6.75, 8.91], [-5.68, 4.5, 10.0], [-5.67, 6.26, 10.8], [-3.79, 6.66, 10.93], [-7.57, 3.02, 11.48], [-5.68, 3.39, 11.63], [-5.68, 5.23, 12.36], [-5.68, 3.05, 13.53], [-5.68, 4.9, 14.27], [-3.79, 5.26, 14.41], [-5.68, 6.74, 15.0], [-3.79, 7.11, 15.15], [-5.68, 3.83, 15.88], [-3.79, 6.77, 17.05], [-5.68, 3.5, 17.78], [-7.57, 3.86, 17.93], [-5.68, 5.34, 18.52], [-3.79, 5.71, 18.66], [-5.68, 2.43, 19.4], [-3.79, 5.38, 20.57], [-3.79, 7.22, 21.3], [-5.7, 7.59, 21.46], [-5.71, 3.95, 22.07], [-7.56, 4.34, 22.13], [-3.77, 6.15, 22.85], [-7.79, 3.96, 24.1], [-3.46, 5.88, 24.76], [-5.7, 6.12, 24.93], [-5.65, 2.5, 25.43], [-5.65, 7.95, 25.47], [-6.97, 4.33, 26.46], [-0.0, 0.95, 6.54], [-0.0, 2.56, 7.4], [-11.36, 8.18, 7.18], [-0.0, 4.52, 7.95], [-11.36, 10.01, 7.97], [-0.0, 1.63, 8.91], [-11.36, 9.62, 10.0], [0.0, 1.14, 10.8], [-11.36, 6.66, 10.93], [-0.0, 3.02, 11.48], [-11.36, 8.51, 11.63], [-0.0, 0.11, 12.36], [-11.36, 8.17, 13.53], [-11.36, 10.02, 14.27], [-11.36, 5.26, 14.41], [-0.0, 1.62, 15.0], [-11.36, 7.11, 15.15], [-11.36, 8.95, 15.88], [-11.36, 6.77, 17.05], [-11.36, 8.62, 17.78], [0.0, 3.86, 17.93], [-0.0, 0.22, 18.52], [-11.36, 5.71, 18.66], [-11.36, 7.55, 19.4], [-11.36, 5.38, 20.57], [-11.36, 7.22, 21.3], [0.03, 2.48, 21.43], [-11.32, 9.03, 22.09], [-0.01, 4.32, 22.19], [-11.34, 6.13, 22.89], [-0.09, 3.97, 24.11], [-11.36, 6.04, 24.78], [0.02, 1.27, 24.9], [-11.23, 7.76, 25.77], [0.15, 2.97, 25.99], [0.18, 4.71, 26.39], [-1.9, 6.07, 6.54], [-3.79, 2.56, 7.4], [-1.89, 3.06, 7.18], [-3.79, 4.52, 7.95], [-1.9, 4.89, 7.97], [-3.79, 1.63, 8.91], [-1.89, 4.5, 10.0], [-1.89, 6.26, 10.8], [-1.89, 1.54, 10.93], [-3.79, 3.02, 11.48], [-1.89, 3.39, 11.63], [-1.89, 5.23, 12.36], [-1.89, 3.05, 13.53], [-1.89, 4.9, 14.27], [0.0, 5.26, 14.41], [-3.79, 1.62, 15.0], [-1.89, 1.99, 15.15], [-1.89, 3.83, 15.88], [-1.89, 1.65, 17.05], [-1.89, 3.5, 17.78], [-3.79, 3.86, 17.93], [-1.89, 5.34, 18.52], [0.0, 5.71, 18.66], [-1.89, 2.43, 19.4], [0.0, 5.38, 20.57], [-1.89, 2.1, 21.3], [-3.78, 2.47, 21.46], [-1.89, 3.95, 22.02], [-3.78, 4.31, 22.19], [-1.76, 1.0, 22.88], [-3.8, 4.0, 24.07], [0.05, 5.72, 24.82], [-1.68, 6.42, 24.76], [-2.07, 2.44, 26.3], [-3.84, 3.21, 25.85], [-3.26, 4.91, 26.25], [-10.71, 7.15, 44.66], [-11.95, 8.05, 44.2], [1.29, 4.53, 44.09], [0.02, 2.1, 43.48], [-1.47, 2.94, 43.24], [0.15, 0.43, 43.01], [-11.47, 5.15, 42.7], [-10.09, 7.53, 42.07], [-0.51, 5.5, 41.62], [1.19, 5.3, 41.54], [-9.94, 9.34, 40.07], [0.02, 0.08, 39.99], [0.33, 1.6, 39.48], [0.83, 4.34, 38.93], [-0.63, 5.17, 38.59], [0.96, 2.68, 38.43], [-10.65, 7.44, 38.08], [-11.15, 4.71, 37.54], [-1.57, 2.66, 37.02], [0.12, 2.47, 36.94], [-11.01, 6.49, 35.47], [0.86, 2.36, 35.4], [1.17, 3.89, 34.88], [-0.22, 1.51, 34.33], [-1.67, 2.34, 33.99], [1.81, 4.97, 33.83], [-11.7, 4.6, 33.49], [-10.3, 7.0, 32.94], [-0.73, 4.95, 32.42], [0.96, 4.76, 32.35], [-10.22, 8.71, 30.89], [1.67, 4.62, 30.79], [0.03, 1.02, 30.24], [0.58, 3.77, 29.74], [-0.87, 4.63, 29.4], [0.72, 2.11, 29.21], [-10.93, 6.74, 28.9], [-9.48, 9.06, 28.4], [-1.76, 2.12, 27.91], [-0.09, 2.05, 27.72], [-1.88, 3.73, 44.66], [-3.12, 4.64, 44.2], [-3.12, 6.24, 44.09], [-4.4, 3.81, 43.48], [-5.88, 4.64, 43.24], [-4.27, 2.14, 43.01], [-2.64, 1.74, 42.7], [-1.26, 4.12, 42.07], [-4.92, 7.21, 41.62], [-3.23, 7.0, 41.54], [-1.11, 5.93, 40.07], [-4.39, 1.78, 39.99], [-4.09, 3.31, 39.48], [-3.59, 6.05, 38.93], [-5.04, 6.88, 38.59], [-3.45, 4.39, 38.43], [-1.82, 4.02, 38.08], [-2.32, 1.3, 37.54], [-5.99, 4.37, 37.02], [-4.29, 4.17, 36.94], [-2.17, 3.07, 35.47], [-3.56, 4.07, 35.4], [-3.25, 5.6, 34.88], [-4.63, 3.21, 34.33], [-6.09, 4.05, 33.99], [-2.61, 6.68, 33.83], [-2.86, 1.19, 33.49], [-1.47, 3.58, 32.94], [-5.14, 6.66, 32.41], [-3.45, 6.45, 32.35], [-1.37, 5.35, 30.89], [-2.74, 6.36, 30.77], [-4.31, 2.78, 30.31], [-3.82, 5.51, 29.67], [-5.3, 6.33, 29.37], [-3.73, 3.83, 29.16], [-2.07, 3.52, 28.87], [-0.7, 5.97, 28.46], [-6.25, 3.83, 27.88], [-4.62, 3.42, 27.74], [-6.29, 5.44, 44.66], [-7.54, 6.34, 44.2], [-7.54, 7.95, 44.09], [-8.82, 5.51, 43.48], [-10.3, 6.35, 43.24], [-8.68, 3.85, 43.01], [-7.05, 3.44, 42.7], [-5.68, 5.83, 42.07], [-9.34, 8.92, 41.62], [-7.64, 8.71, 41.54], [-5.52, 7.63, 40.07], [-8.81, 3.49, 39.99], [-8.51, 5.02, 39.48], [-8.0, 7.75, 38.93], [-9.46, 8.59, 38.59], [-7.87, 6.1, 38.43], [-6.23, 5.73, 38.08], [-6.73, 3.0, 37.54], [-10.4, 6.08, 37.02], [-8.71, 5.88, 36.94], [-6.59, 4.78, 35.47], [-7.97, 5.78, 35.4], [-7.66, 7.3, 34.88], [-9.05, 4.92, 34.33], [-10.51, 5.75, 33.99], [-7.02, 8.38, 33.83], [-7.28, 2.89, 33.49], [-5.89, 5.29, 32.94], [-9.56, 8.36, 32.43], [-7.87, 8.16, 32.37], [-5.73, 7.08, 30.86], [-7.16, 8.02, 30.81], [-8.75, 4.41, 30.29], [-8.25, 7.1, 29.85], [-9.72, 7.85, 29.47], [-8.14, 5.49, 29.19], [-6.46, 5.14, 28.96], [-5.23, 7.56, 28.23], [-10.58, 5.31, 27.91], [-8.96, 5.37, 27.76]], "relaxed_positions_A": [[-9.47, 6.07, 6.54], [-9.47, 7.68, 7.4], [-7.57, 8.18, 7.18], [-11.36, 4.52, 7.95], [-9.47, 4.89, 7.97], [-9.47, 6.75, 8.91], [-9.46, 4.5, 10.0], [-9.46, 6.26, 10.8], [-7.57, 6.66, 10.93], [-9.46, 8.14, 11.48], [-7.57, 8.51, 11.63], [-9.46, 5.23, 12.36], [-7.57, 8.17, 13.53], [-9.46, 4.9, 14.27], [-7.57, 5.26, 14.41], [-9.46, 6.74, 15.0], [-7.57, 7.11, 15.15], [-9.46, 3.83, 15.88], [-7.57, 6.77, 17.05], [-7.57, 8.62, 17.78], [-9.46, 8.99, 17.93], [-9.46, 5.34, 18.52], [-7.57, 5.71, 18.66], [-7.57, 7.55, 19.4], [-7.57, 5.38, 20.57], [-7.57, 7.22, 21.3], [-9.45, 7.58, 21.45], [-9.47, 3.94, 22.0], [-9.46, 9.44, 22.13], [-7.53, 6.13, 22.98], [-9.36, 9.16, 24.13], [-7.52, 5.79, 24.91], [-9.39, 6.43, 24.86], [-7.52, 7.62, 25.86], [-9.33, 8.2, 25.64], [-11.22, 5.05, 26.35], [-5.68, 6.07, 6.54], [-5.68, 7.68, 7.4], [-5.68, 3.06, 7.18], [-7.57, 4.52, 7.95], [-5.69, 4.89, 7.97], [-5.68, 6.75, 8.91], [-5.68, 4.5, 10.0], [-5.67, 6.26, 10.8], [-3.79, 6.66, 10.93], [-7.57, 3.02, 11.48], [-5.68, 3.39, 11.63], [-5.68, 5.23, 12.36], [-5.68, 3.05, 13.53], [-5.68, 4.9, 14.27], [-3.79, 5.26, 14.41], [-5.68, 6.74, 15.0], [-3.79, 7.11, 15.15], [-5.68, 3.83, 15.88], [-3.79, 6.77, 17.05], [-5.68, 3.5, 17.78], [-7.57, 3.86, 17.93], [-5.68, 5.34, 18.52], [-3.79, 5.71, 18.66], [-5.68, 2.43, 19.4], [-3.79, 5.38, 20.57], [-3.79, 7.22, 21.3], [-5.69, 7.6, 21.46], [-5.71, 3.95, 22.08], [-7.56, 4.34, 22.15], [-3.75, 6.16, 22.85], [-7.79, 3.98, 24.12], [-3.46, 5.89, 24.77], [-5.69, 6.15, 24.92], [-5.64, 2.51, 25.44], [-5.65, 7.97, 25.5], [-6.95, 4.35, 26.44], [-0.0, 0.95, 6.54], [-0.0, 2.56, 7.4], [-11.36, 8.18, 7.18], [-0.0, 4.52, 7.95], [-11.36, 10.01, 7.97], [-0.0, 1.63, 8.91], [-11.36, 9.62, 10.0], [0.0, 1.14, 10.8], [-11.36, 6.66, 10.93], [0.0, 3.02, 11.48], [-11.36, 8.51, 11.63], [0.0, 0.11, 12.36], [-11.36, 8.17, 13.53], [-11.36, 10.02, 14.27], [-11.36, 5.26, 14.41], [0.0, 1.62, 15.0], [-11.36, 7.11, 15.15], [-11.36, 8.95, 15.88], [-11.36, 6.77, 17.05], [-11.36, 8.62, 17.78], [0.0, 3.86, 17.93], [0.0, 0.22, 18.52], [-11.36, 5.71, 18.66], [-11.36, 7.55, 19.4], [-11.36, 5.38, 20.57], [-11.36, 7.22, 21.3], [0.03, 2.49, 21.43], [-11.32, 9.03, 22.11], [-0.01, 4.32, 22.21], [-11.32, 6.14, 22.88], [-0.1, 3.99, 24.11], [-11.35, 6.06, 24.78], [0.03, 1.3, 24.88], [-11.23, 7.77, 25.77], [0.15, 2.99, 26.01], [0.24, 4.74, 26.39], [-1.9, 6.07, 6.54], [-3.79, 2.56, 7.4], [-1.89, 3.06, 7.18], [-3.79, 4.52, 7.95], [-1.9, 4.89, 7.97], [-3.79, 1.63, 8.91], [-1.89, 4.5, 10.0], [-1.89, 6.26, 10.8], [-1.89, 1.54, 10.93], [-3.79, 3.02, 11.48], [-1.89, 3.39, 11.63], [-1.89, 5.23, 12.36], [-1.89, 3.05, 13.53], [-1.89, 4.9, 14.27], [0.0, 5.26, 14.41], [-3.79, 1.62, 15.0], [-1.89, 1.99, 15.15], [-1.89, 3.83, 15.88], [-1.89, 1.65, 17.05], [-1.89, 3.5, 17.78], [-3.79, 3.86, 17.93], [-1.89, 5.34, 18.52], [0.0, 5.71, 18.66], [-1.89, 2.43, 19.4], [0.0, 5.38, 20.57], [-1.89, 2.1, 21.3], [-3.78, 2.48, 21.45], [-1.89, 3.95, 22.03], [-3.78, 4.31, 22.22], [-1.77, 1.02, 22.88], [-3.8, 4.0, 24.08], [0.07, 5.75, 24.83], [-1.68, 6.41, 24.79], [-2.05, 2.47, 26.28], [-3.85, 3.22, 25.88], [-3.28, 4.92, 26.27], [-10.71, 7.16, 44.65], [-11.96, 8.07, 44.19], [1.29, 4.55, 44.08], [0.01, 2.11, 43.47], [-1.47, 2.95, 43.23], [0.14, 0.45, 43.0], [-11.47, 5.17, 42.69], [-10.1, 7.55, 42.07], [-0.51, 5.52, 41.61], [1.18, 5.31, 41.54], [-9.94, 9.36, 40.06], [0.02, 0.09, 39.98], [0.32, 1.62, 39.48], [0.83, 4.36, 38.92], [-0.63, 5.19, 38.58], [0.96, 2.7, 38.42], [-10.65, 7.45, 38.08], [-11.15, 4.72, 37.53], [-1.57, 2.68, 37.02], [0.12, 2.48, 36.94], [-11.01, 6.5, 35.47], [0.85, 2.38, 35.39], [1.17, 3.9, 34.88], [-0.22, 1.52, 34.33], [-1.68, 2.35, 33.99], [1.81, 4.98, 33.82], [-11.7, 4.62, 33.48], [-10.31, 7.01, 32.94], [-0.74, 4.96, 32.42], [0.96, 4.77, 32.34], [-10.21, 8.73, 30.88], [1.67, 4.64, 30.78], [0.03, 1.04, 30.22], [0.59, 3.79, 29.72], [-0.87, 4.66, 29.39], [0.72, 2.13, 29.21], [-10.93, 6.75, 28.89], [-9.5, 9.06, 28.36], [-1.75, 2.13, 27.9], [-0.08, 2.06, 27.71], [-1.88, 3.75, 44.65], [-3.13, 4.65, 44.19], [-3.13, 6.26, 44.08], [-4.41, 3.82, 43.47], [-5.89, 4.66, 43.23], [-4.27, 2.16, 43.0], [-2.64, 1.75, 42.69], [-1.26, 4.13, 42.07], [-4.93, 7.22, 41.61], [-3.23, 7.02, 41.54], [-1.11, 5.94, 40.06], [-4.4, 1.8, 39.98], [-4.09, 3.32, 39.48], [-3.59, 6.06, 38.92], [-5.05, 6.9, 38.58], [-3.46, 4.4, 38.42], [-1.82, 4.04, 38.08], [-2.32, 1.31, 37.53], [-5.99, 4.38, 37.02], [-4.3, 4.19, 36.94], [-2.18, 3.09, 35.47], [-3.56, 4.08, 35.39], [-3.25, 5.61, 34.88], [-4.64, 3.23, 34.33], [-6.1, 4.06, 33.99], [-2.61, 6.69, 33.82], [-2.87, 1.2, 33.48], [-1.47, 3.6, 32.94], [-5.14, 6.67, 32.41], [-3.45, 6.47, 32.33], [-1.36, 5.36, 30.88], [-2.74, 6.38, 30.77], [-4.31, 2.79, 30.29], [-3.81, 5.54, 29.65], [-5.3, 6.34, 29.37], [-3.72, 3.85, 29.17], [-2.06, 3.53, 28.85], [-0.71, 5.99, 28.43], [-6.25, 3.83, 27.88], [-4.62, 3.43, 27.74], [-6.3, 5.45, 44.65], [-7.54, 6.36, 44.19], [-7.54, 7.96, 44.08], [-8.82, 5.53, 43.47], [-10.31, 6.37, 43.23], [-8.69, 3.86, 43.0], [-7.06, 3.46, 42.69], [-5.68, 5.84, 42.07], [-9.34, 8.93, 41.61], [-7.65, 8.73, 41.54], [-5.53, 7.65, 40.06], [-8.81, 3.5, 39.98], [-8.51, 5.03, 39.48], [-8.01, 7.77, 38.92], [-9.46, 8.6, 38.58], [-7.87, 6.11, 38.42], [-6.24, 5.74, 38.08], [-6.74, 3.02, 37.53], [-10.41, 6.09, 37.02], [-8.72, 5.9, 36.94], [-6.59, 4.8, 35.47], [-7.98, 5.79, 35.39], [-7.67, 7.32, 34.88], [-9.05, 4.94, 34.33], [-10.51, 5.77, 33.99], [-7.03, 8.4, 33.82], [-7.28, 2.91, 33.48], [-5.89, 5.3, 32.94], [-9.56, 8.37, 32.43], [-7.88, 8.17, 32.36], [-5.73, 7.1, 30.85], [-7.16, 8.04, 30.8], [-8.75, 4.43, 30.29], [-8.24, 7.12, 29.82], [-9.72, 7.87, 29.46], [-8.14, 5.5, 29.19], [-6.46, 5.15, 28.95], [-5.24, 7.57, 28.2], [-10.58, 5.31, 27.91], [-8.96, 5.35, 27.74]], "largest_force_eV_per_A": 0.073}, "run_times": ["structure search with the learned potential PET-MAD and D3 (264 atoms): 723 s on 16 vCPUs (AMD EPYC).", "r²SCAN+rVV10 potentials and edges of a bulk crystal in our DFT code, 2 runs (6 to 10 atoms): 7 to 12 s each on 16 vCPUs (AMD EPYC, Intel Xeon).", "HSE06 band edges of a bulk crystal in our DFT code, 2 runs (6 to 10 atoms): 7 to 8 s each on 16 vCPUs (AMD EPYC).", "r²SCAN+rVV10 relaxation of a slab in our DFT code, 3 runs (120 to 264 atoms): 62 to 3,036 s each on 16 vCPUs (AMD EPYC, Intel Xeon).", "r²SCAN+rVV10 single point of a slab in our DFT code, 3 runs (120 to 264 atoms): 33 to 252 s each on 16 vCPUs (AMD EPYC)."]}